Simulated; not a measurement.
{"formula": "Y7GaS5", "space_group": "Cmcm", "property": "orbital make-up of the electronic states", "method": {"name": "r²SCAN, with Löwdin's projections of the states", "program": "our DFT code", "known_error": "In our tests on 61 crystals, our DFT code and VASP agreed within 0.05 eV on a centre and 1 point on a share nine times in ten, but another choice of orbitals often changes a share by 10 to 60% of itself, and typically moves a centre by 0.1 eV, or by 0.3 for an early metal's d and 0.7 for a metal's p."}, "notes": ["Our DFT code projects the states on free atoms' orbitals, made orthogonal by Löwdin's method, and our own script averages over energy, so counts and shares are approximate.", "A shell's centre is the mean energy of the middle 80% of its filled states, over all its element's atoms, and its marks are the means around their 10% and 90% points. Its count includes its share of the bonds, so a formally empty shell has one too.", "Energies are from the Fermi level, and states are counted down to −17 eV. A shell may have gaps between its marks, so its centre is a mean and needn't be a level. Weight in a distant band can pull a mark far out, and the centre too.", "Densities of states are of both spins, and are converged to about 5%, except beside narrow peaks and in dips. Those at the Fermi level are averaged over about 0.1 eV, so beside a steep edge they take in its tail.", "The rest of the states lies in shells that aren't named, such as most elements' outer s, or in no orbital, as between the atoms. Most metals' empty p shells aren't projected on, so their neighbours' counts and shares take in part of that weight.", "The d shell of Y is wide enough to take in part of the neighbours' states, so its weight in the filled states and at the Fermi level can be too high."], "structure": {"cell": {"a": 3.9, "b": 12.955, "c": 23.322}, "sites": [["Y", "4c", 0, 0.4738, 0.25], ["Y", "8f", 0, 0.0933, 0.612], ["Y", "8f", 0, 0.1826, 0.1763], ["Y", "8f", 0, 0.3619, 0.5361], ["Ga", "4c", 0, 0.8042, 0.25], ["S", "4a", 0, 0, 0], ["S", "8f", 0, 0.274, 0.0709], ["S", "8f", 0, 0.4534, 0.6405]], "relaxed_in": "r²SCAN", "starting_structure": "a guess, made by putting other elements into another crystal's structure, and relaxing or resizing it with learned potentials"}, "values": {"filled_shells": {"Y 4d": {"electrons_per_atom": 2.1, "centre_eV": null, "lower_mark_eV": null, "upper_mark_eV": -0.3}, "Ga 4s": {"electrons_per_atom": 1.2, "centre_eV": -6.18, "lower_mark_eV": -7.0, "upper_mark_eV": -5.0}, "Ga 4p": {"electrons_per_atom": 2.6, "centre_eV": -1.64, "lower_mark_eV": -2.7, "upper_mark_eV": -0.8}, "S 3p": {"electrons_per_atom": 4.6, "centre_eV": -5.41, "lower_mark_eV": -6.5, "upper_mark_eV": -4.6}}, "states_at_the_fermi_level_per_eV_per_atom": 0.52, "mean_states_per_eV_per_atom_in_ranges_from_the_fermi_level": {"−1.5 to 0 eV": 0.4, "−0.3 to 0 eV": 0.55, "0 to 0.3 eV": 0.61, "0 to 1.5 eV": 0.55}, "shares_at_the_fermi_level_percent": {"Y 4d": 83, "S 3p": 5, "Ga 4p": 4, "the rest": 9}, "states_at_the_fermi_level_per_eV_per_atom_of_its_element": {"Y 4d": 0.8, "Ga 4s": 0.016, "Ga 4p": 0.24, "S 3p": 0.065}}, "ground_state": {"method": "r²SCAN", "program": "our DFT code", "energy_above_hull_meV_per_atom": 3, "magnetic_order": "none"}, "notes_on_the_results": {"notes": ["Part of Y 4d lies far down, among the s bands, which pull its lower mark down to −9.7 eV, and can pull its centre too, which comes out at −3.17 eV, so neither is given as a value.", "Within 1.5 eV of the Fermi level the density of states, per eV and atom and averaged over about 0.1 eV, is highest (0.88) at the upper end of that range. Within 1.5 eV of the Fermi level it is lowest (0.28) at −1.05 eV."]}, "run_times": {"this_property": ["Our DFT code, r²SCAN single point with density of states (26 atoms, 300 k-points, 972-point k-mesh for the density of states): 2.5 min on 16 vCPUs (AMD EPYC)."]}}